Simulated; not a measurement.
{"formula": "CsGeP", "space_group": "P6_3mc", "property": "effective masses", "method": {"name": "r²SCAN+rVV10 without spin–orbit coupling or phonons, as the bare bands' conductivity masses, averaged over each edge's carriers at 300 K", "program": "The DFT code and BoltzTraP2 26.3.1"}, "notes": ["A carrier's mass is the harmonic mean over directions.", "The distance to the next band is the least at one k-point, among the states within 0.1 eV of the edge.", "Coordinates of k are in the reciprocal axes of the conventional cell."], "caution": "Some of these results are doubtful; see the notes after them.", "structure": {"cell": {"a": 3.831, "c": 13.389}, "sites": [["Cs", "2b", "1/3", "2/3", 0], ["Ge", "2a", 0, 0, 0.22], ["P", "2b", "1/3", "2/3", 0.3025]], "relaxed_in": "r²SCAN+rVV10", "starting_structure": "a guess, made by putting other elements into a structure that a learned potential had relaxed, and scaling its cell"}, "values": {"electron_mass_mₑ": 0.42, "electron_masses_by_direction_mₑ": {"in the ab plane": 0.3, "along c": 2.3}, "electron_density_of_states_mass_mₑ": 1.9, "effective_density_of_conduction_states_at_300_K_per_cm3": 6.6e+19, "conduction_bottom_at": "M", "distance_to_the_next_conduction_band_eV": 0.0, "hole_mass_mₑ": 0.4, "hole_masses_by_direction_mₑ": {"in the ab plane": 0.92, "along c": 0.19}, "hole_density_of_states_mass_mₑ": 0.9, "effective_density_of_valence_states_at_300_K_per_cm3": 2.2e+19, "valence_top_at": "near k = (0.04, 0, 0)", "distance_to_the_next_valence_band_eV": 1.05}, "ground_state": {"method": "r²SCAN+rVV10", "program": "dft", "energy_above_hull_meV_per_atom": 109, "magnetic_order": "none"}, "notes_on_the_results": {"notes": ["The gap of these bands, 0.42 eV, is well under HSE06's with spin–orbit coupling, 0.76, so a light band's mass is probably too light.", "The remaining notes are on the crystal's structure and ground state.", "In r²SCAN+rVV10, a gap as narrow as this crystal's is often half the real one, or less."], "on_the_method": {"known_error": "These bands' gap is far from HSE06's, which our tests don't cover, and a light band's mass can then be off by a factor of two or more."}}, "run_times": {"this_property": ["r²SCAN+rVV10 single point with band energies, 3 runs (6 atoms, 192 k-points): from 10 s (bands at 32 k-points) to 14 s (bands at 110 k-points) on 4 vCPUs (Intel Xeon), summing to 34 s.", "r²SCAN+rVV10 single point with band energies, 4 runs (6 atoms, 192 k-points): from 4 s (bands at 246 k-points) to 18 s (bands at 320 k-points) on 16 vCPUs, summing to 40 s.", "BoltzTraP2, band interpolation and Boltzmann transport (6 atoms, 3 bands, 593 irreducible k-points): 25 s on 4 vCPUs (AMD EPYC).", "Together these used 15 vCPU-minutes."]}}